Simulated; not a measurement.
{"material": "Fm-3m ScAs(100) on Fm-3m NaCl(100)", "family": "metals on semiconductors and insulators", "design": {"substrate": "NaCl", "film": "ScAs", "fit": 1}, "method": "One abrupt interface between two stoichiometric slabs in vacuum, at 0 K, with the film strained to the substrate. Indices are on the axes of each space group's standard setting. Each crystal was relaxed beforehand in r²SCAN+rVV10 in VASP. The learned potential PET-MAD ranked its faces and endings, and with D3 chose the arrangement, and but for magnetic metals and some other magnets set the film's thinning and inner displacements and each slab's far face, which DFT holds as they are. r²SCAN+rVV10 in our DFT code (PAW, 480 eV, dipole correction) relaxed up to 6 Å on each side of the interface, and the same atoms of each slab alone, for up to three pairs of endings. The values are those of the pair with the highest work of separation less the cost of its two cuts, which is the potential's less what the bare slabs gain in DFT. Band edges are those of the unstrained bulk crystals in HSE06, plus any spin–orbit shift from r²SCAN in VASP, lined up by the atoms' potentials in each slab's middle, and followed to the interface along any field there.", "check_against_measurements": {"summary": "The barriers were compared with published measurements on 249 pairs, whatever face was measured and with a pair's two barriers related by its measured gap, and were 0.45 eV off for electrons and 0.53 for holes (root mean square), with the largest misses on wide gaps. Their differences between two substrates under one metal beat predicting none, though for electrons only narrowly without the gaps of over 5 eV, but those between two metals on one substrate didn't: they were 0.44 eV off against 0.38, though 70% of those measured at 0.2 eV or more had the right sign. The works were compared with those of 62 pairs, mostly from liquid drops on ceramics or glass and then raised by 28% (the median by which the solid metals' calculated surface energies exceed their liquids' measured surface tensions), and were 0.76 J/m² too high on average, most of all on nitrides, SiC and diamond, and their differences were worse than predicting none (1.04 against 0.54 J/m²). The dipole is unchecked. Where two metals' barriers were calculated to differ by 0.65 eV or more, the measured difference was typically a third of that, so a ranking of metals is the calculation's, and may not hold in real contacts. The 25 electron barriers that were calculated at 0.6 eV or less, with 1.5 eV or more for holes, were 0.5 eV too low on average. About a fifth of the library was added after this comparison: most of its magnets, ordered alloys and semimetals, every crystal of over 24 atoms, and those with Pr, Nd or a noble gas. Eleven electron barriers with those metals, seven of them Cr's, were then 0.77 eV off, or 0.43 without Cr on BN, which was 2.2 eV too low. Three more were stopped unfinished.", "properties": {"electron barrier": {"bar": "missed, with an error in a change of substrate of 0.63 eV, against a bar of 0.40 and 1.31 for predicting no change", "least_change_taken_as_resolved": "0.65 eV"}, "hole barrier": {"bar": "missed, with an error in a change of substrate of 0.80 eV, against a bar of 0.40 and 1.71 for predicting no change", "least_change_taken_as_resolved": "0.8 eV"}}, "failed": {"a barrier's change between two metals on one substrate": "an error of 0.44 eV, against a bar of 0.40 and 0.38 for predicting no change", "work of separation": "an error in a change of 1.04 J/m², against a bar of 0.45 and 0.54 for predicting no change"}}, "known_limit": "Against measurements of liquid metals on crystals with a gap, this method's works of separation did worse than predicting no change. They are those of ideal, clean faces, and can be many times the measured ones, above all on diamond, SiC and nitrides. Our DFT code often warns that a k-mesh, which is shifted off Γ, lacks the crystal's symmetry. For 107 bulk crystals with that warning, the HSE06 gaps were within 0.1 eV of VASP's. Its effect on the slabs is untested.", "warnings": ["Nothing tests how far the two crystals would react in time, or whether this interface could be grown. Other faces, endings or oxygen contents can give very different values."], "caution": "Some of these results are doubtful; see the notes after them.", "substrate": {"formula": "NaCl", "space_group": "Fm-3m", "lattice_lengths_A": [5.551, 5.551, 5.551], "face": "(100)", "cells_in_the_ending": 1, "outer_planes_before_relaxing": "NaCl, NaCl at 2.8 Å", "on_the_relaxed_bare_face": "each element's outermost atom lies at a depth of 0.0 Å for Cl and 0.1 Å for Na", "hse06_gap_eV": 6.69, "r2scan_rvv10_gap_without_spin_orbit_coupling_eV": 6.02, "spin_orbit_coupling_included": false, "bare_ionisation_energy_eV": 7.57, "bare_electron_affinity_eV": 0.88}, "film": {"formula": "ScAs", "space_group": "Fm-3m", "lattice_lengths_A": [5.47, 5.47, 5.47], "face": "(100)", "cells_in_the_ending": 1, "outer_planes_before_relaxing": "ScAs, ScAs at 2.7 Å", "on_the_relaxed_bare_face": "each element's outermost atom lies at a depth of 0.0 Å for As and 0.2 Å for Sc", "note": "The lattice lengths are the unstrained crystal's, and the bare levels the strained film's.", "bare_work_function_eV": 4.33}, "fit": "1 cell of ScAs(100) on 1 of NaCl(100), with [01-1] along [011], in 15.4 Å² and 24 atoms; the film is strained by +1.5% and +1.5% in the plane and −0.4% along its normal", "values": {"electron_barrier_eV": 1.79, "hole_barrier_eV": 4.9, "work_of_separation_J_per_m2": 0.78, "shortest_distance_across_A": 2.84, "interface_dipole_eV": 1.66}, "standard_errors": {}, "definitions": {"electron_barrier_eV": "The substrate's conduction edge less the Fermi level.", "hole_barrier_eV": "The Fermi level less the substrate's valence edge.", "work_of_separation_J_per_m2": "The energy to part the interface into two relaxed slabs, with the film still strained.", "shortest_distance_across_A": "The shortest distance between an atom of the substrate and one of the film.", "interface_dipole_eV": "How far joining raises the film's levels against the substrate's, from where a common vacuum level puts them."}, "search": ["the learned potential PET-MAD, with D3's dispersion, relaxed 32 placings, and has a work of separation of 0.97 J/m² for this one", "NaCl ends, before relaxing and in one cell of its face, in NaCl, NaCl at 2.8 Å", "ScAs ends, before relaxing and in one cell of its face, in ScAs, ScAs at 2.7 Å"], "other_endings": [], "bonding": "shortest distance across 2.84 Å (Sc–Cl, the film's atom first); contacts within 1.17 times their covalent radii and 0.7 Å of both atoms' shortest: Sc–Cl 6.5 per nm² at 2.84 Å, As–Na 6.5 per nm² at 2.86 Å", "structure": {"cell_A": [[3.925, 0.0, 0.0], [0.0, 3.925, 0.0], [0.0, 0.0, 44.8]], "symbols": "Na Cl Na Cl Na Cl Na Cl Na Cl Na Cl Na Cl Sc As Sc As Sc As Sc As Sc As", "substrate_atoms": 14, "positions_from_the_learned_potential_A": [[0.0, 3.92, 7.27], [1.97, 1.96, 7.16], [1.97, 1.97, 9.98], [0.0, 3.92, 10.01], [0.0, 0.0, 12.78], [1.96, 1.96, 12.78], [1.96, 1.96, 15.55], [3.93, 0.0, 15.55], [0.0, 0.0, 18.33], [1.96, 1.96, 18.33], [1.97, 1.99, 21.04], [0.01, 0.02, 21.15], [0.0, 0.03, 23.87], [1.97, 1.99, 23.97], [1.97, 2.0, 37.46], [0.01, 0.04, 37.64], [0.01, 0.04, 34.86], [1.97, 2.0, 34.84], [1.97, 2.0, 32.13], [0.01, 0.04, 32.13], [0.01, 0.04, 29.41], [1.97, 2.0, 29.41], [1.97, 2.0, 26.72], [0.01, 0.03, 26.71]], "relaxed_positions_A": [[0.0, 3.92, 7.27], [1.97, 1.96, 7.16], [1.97, 1.97, 9.98], [0.0, 3.92, 10.01], [0.0, 0.0, 12.78], [1.96, 1.96, 12.78], [1.96, 1.96, 15.55], [3.93, 0.0, 15.55], [0.0, 0.0, 18.33], [1.96, 1.96, 18.33], [1.97, 1.98, 21.11], [0.0, 0.01, 21.11], [0.0, 0.03, 23.87], [1.97, 1.99, 23.92], [1.97, 2.0, 37.5], [0.01, 0.03, 37.68], [0.01, 0.03, 34.9], [1.97, 2.0, 34.88], [1.97, 1.99, 32.17], [0.01, 0.03, 32.17], [0.01, 0.03, 29.45], [1.97, 1.99, 29.45], [1.97, 1.99, 26.76], [0.01, 0.03, 26.72]], "largest_force_eV_per_A": 0.059}, "notes_on_the_results": {"warnings": ["ScAs has few states at its Fermi level, which its faces, strain or doping can therefore move, and it's calculated without spin–orbit coupling."]}, "run_times": ["structure search with the learned potential PET-MAD and D3 (24 atoms): 62 s on 16 vCPUs (Intel Xeon).", "r²SCAN+rVV10 potentials and edges of a bulk crystal in our DFT code (2 atoms): 4 s on 16 vCPUs (AMD EPYC).", "HSE06 band edges of a bulk crystal in our DFT code (2 atoms): 5 s on 16 vCPUs (Intel Xeon).", "r²SCAN+rVV10 relaxation of a slab in our DFT code, 3 runs (10 to 24 atoms): 14 to 39 s each on 16 vCPUs (AMD EPYC, Intel Xeon).", "r²SCAN+rVV10 single point of a slab in our DFT code, 3 runs (10 to 24 atoms): 31 to 66 s each on 16 vCPUs (AMD EPYC)."]}